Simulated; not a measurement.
{"material": "Pnnm FeSe₂(010) on P-3m1 Ge₂Sb₂Te₅(0001)", "family": "junctions of semiconductors and insulators", "design": {"substrate": "Ge2Sb2Te5", "film": "FeSe2", "fit": 1}, "method": "One abrupt interface between two stoichiometric slabs in vacuum, at 0 K, with the film strained to the substrate. Indices are on the axes of each space group's standard setting. Each crystal was relaxed beforehand in r²SCAN+rVV10 in VASP. The learned potential PET-MAD ranked its faces and endings, and with D3 chose the arrangement, and but for magnetic metals and some other magnets set the film's thinning and inner displacements and each slab's far face, which DFT holds as they are. r²SCAN+rVV10 in our DFT code (PAW, 480 eV, dipole correction) relaxed up to 6 Å on each side of the interface, and the same atoms of each slab alone, for up to three pairs of endings. The values are those of the pair with the highest work of separation less the cost of its two cuts, which is the potential's less what the bare slabs gain in DFT. Band edges are those of the unstrained bulk crystals in HSE06, plus any spin–orbit shift, lined up by the atoms' potentials in each slab's middle, and followed to the interface along any field there. The spin–orbit shifts of Ge₂Sb₂Te₅ are HSE06's own, on that build. They're how far the whole zone's edges move, against the mean potential, when the coupling is turned on. The spin–orbit shifts of FeSe₂ are from r²SCAN in VASP.", "check_against_measurements": {"summary": "The valence offsets were compared with published measurements on 103 pairs, whatever face was measured, and the conduction offsets on 40, many of them derived from measured gaps. They were 0.91 and 0.93 eV off (root mean square). Half of the valence offsets were within 0.38 eV, but 19 missed by over 1 eV, and the worst by 3.9 eV. Sorted afterwards, those with a face that is said to be made neutral by a partly filled plane, or with a warning of a field, did no better than predicting no change, and those with a gap of over 6 eV were about 1.2 eV off. The work and the dipole are unchecked. About a fifth of the library was added after this comparison: most of its magnets, ordered alloys and semimetals, every crystal of over 24 atoms, and those with Pr, Nd or a noble gas.", "properties": {"valence offset": {"bar": "missed, with a mean error in a change of 0.92 eV, against a bar of 0.35 and 1.76 for predicting no change", "least_change_taken_as_resolved": "0.95 eV"}, "conduction offset": {"bar": "missed, with a mean error in a change of 0.70 eV, against a bar of 0.35 and 1.42 for predicting no change", "least_change_taken_as_resolved": "0.95 eV"}}}, "warnings": ["Ge₂Sb₂Te₅ is a small ordered cell, which stands for a crystal whose mixed atoms are usually disordered. Its gap and band edges may differ from a random one's by a few tenths of an eV.", "Nothing tests how far the two crystals would react in time, or whether this interface could be grown. Other faces, endings or oxygen contents can give very different values."], "caution": "Some of these results are doubtful; see the notes after them.", "substrate": {"formula": "Ge2Sb2Te5", "space_group": "P-3m1", "lattice_lengths_A": [4.243, 4.243, 17.33], "face": "(0001)", "cells_in_the_ending": 1, "outer_planes_before_relaxing": "Te, Sb at 1.7 Å", "on_the_relaxed_bare_face": "each element's outermost atom lies at a depth of 0.0 Å for Te, 1.7 Å for Sb and 5.4 Å for Ge", "hse06_gap_eV": 0.3, "r2scan_rvv10_gap_without_spin_orbit_coupling_eV": 0.37, "spin_orbit_coupling_included": true, "bare_ionisation_energy_eV": 4.65, "bare_electron_affinity_eV": 4.34}, "film": {"formula": "FeSe2", "space_group": "Pnnm", "lattice_lengths_A": [4.77, 5.745, 3.572], "face": "(010)", "cells_in_the_ending": 1, "outer_planes_before_relaxing": "Se, Fe at 0.8 Å, Se at 1.5 Å, Se at 2.9 Å", "on_the_relaxed_bare_face": "each element's outermost atom lies at a depth of 0.0 Å for Se and 0.8 Å for Fe", "note": "The lattice lengths are the unstrained crystal's, and the bare levels the strained film's.", "hse06_gap_eV": 1.55, "r2scan_rvv10_gap_without_spin_orbit_coupling_eV": 0.79, "spin_orbit_coupling_included": true, "bare_ionisation_energy_eV": 5.47, "bare_electron_affinity_eV": 3.91}, "fit": "6 cells of FeSe₂(010) on 7 of Ge₂Sb₂Te₅(0001), with [001] along [1-100], in 109.2 Å² and 270 atoms; the film is strained by +3.8% and +2.9% in the plane and −0.9% along its normal", "values": {"valence_offset_eV": -0.27, "conduction_offset_eV": 0.98, "work_of_separation_J_per_m2": 0.43, "shortest_distance_across_A": 2.92, "interface_dipole_eV": 0.55, "alignment": "straddling (type I), with the lower conduction edge in Ge₂Sb₂Te₅ and the higher valence edge in Ge₂Sb₂Te₅"}, "standard_errors": {}, "definitions": {"valence_offset_eV": "The film's valence edge less the substrate's.", "conduction_offset_eV": "The film's conduction edge less the substrate's.", "work_of_separation_J_per_m2": "The energy to part the interface into two relaxed slabs, with the film still strained.", "shortest_distance_across_A": "The shortest distance between an atom of the substrate and one of the film.", "interface_dipole_eV": "How far joining raises the film's levels against the substrate's, from where a common vacuum level puts them."}, "search": ["the learned potential PET-MAD, with D3's dispersion, relaxed 32 placings, and has a work of separation of 0.42 J/m² for this one", "Ge₂Sb₂Te₅ ends, before relaxing and in one cell of its face, in Te, Sb at 1.7 Å", "FeSe₂ ends, before relaxing and in one cell of its face, in Se, Fe at 0.8 Å, Se at 1.5 Å, Se at 2.9 Å"], "other_endings": [], "bonding": "shortest distance across 2.92 Å (Fe–Te, the film's atom first); contacts within 1.17 times their covalent radii and 0.7 Å of both atoms' shortest: Fe–Te 2.7 per nm² at 2.92–3.01 Å", "structure": {"cell_A": [[0.0, 7.35, 0.0], [-14.851, -3.675, 0.0], [0.0, 0.0, 69.12]], "symbols": "Te Sb Te Ge Te Ge Te Sb Te Te Sb Te Ge Te Ge Te Sb Te Te Sb Te Ge Te Ge Te Sb Te Te Sb Te Ge Te Ge Te Sb Te Te Sb Te Ge Te Ge Te Sb Te Te Sb Te Ge Te Ge Te Sb Te Te Sb Te Ge Te Ge Te Sb Te Te Sb Te Ge Te Ge Te Sb Te Te Sb Te Ge Te Ge Te Sb Te Te Sb Te Ge Te Ge Te Sb Te Te Sb Te Ge Te Ge Te Sb Te Te Sb Te Ge Te Ge Te Sb Te Te Sb Te Ge Te Ge Te Sb Te Te Sb Te Ge Te Ge Te Sb Te Se Fe Se Se Fe Se Se Fe Se Se Fe Se Se Fe Se Se Fe Se Se Fe Se Se Fe Se Se Fe Se Se Fe Se Se Fe Se Se Fe Se Se Fe Se Se Fe Se Se Fe Se Se Fe Se Se Fe Se Se Fe Se Se Fe Se Se Fe Se Se Fe Se Se Fe Se Se Fe Se Se Fe Se Se Fe Se Se Fe Se Se Fe Se Se Fe Se Se Fe Se Se Fe Se Se Fe Se Se Fe Se Se Fe Se Se Fe Se Se Fe Se Se Fe Se Se Fe Se Se Fe Se Se Fe Se Se Fe Se Se Fe Se Se Fe Se Se Fe Se Se Fe Se Se Fe Se Se Fe Se Se Fe Se Se Fe Se", "substrate_atoms": 126, "positions_from_the_learned_potential_A": [[-10.6, 1.23, 6.88], [-12.72, 0.0, 8.59], [-12.73, 2.45, 10.61], [-10.61, 1.22, 12.27], [-12.73, -0.0, 13.98], [-12.73, 2.45, 15.7], [-10.61, 1.22, 17.36], [-12.73, -0.0, 19.39], [-12.73, 2.45, 21.09], [-10.61, 1.22, 24.2], [-12.73, -0.0, 25.91], [-12.73, 2.45, 27.94], [-10.61, 1.22, 29.6], [-12.73, -0.0, 31.31], [-12.73, 2.45, 33.03], [-10.61, 1.24, 34.61], [-12.74, 0.05, 36.61], [-12.69, 2.45, 38.58], [-6.36, 1.23, 6.88], [-8.48, 0.0, 8.59], [-8.48, 2.45, 10.61], [-6.36, 1.22, 12.27], [-8.49, -0.0, 13.98], [-8.49, 2.45, 15.7], [-6.36, 1.22, 17.36], [-8.49, -0.0, 19.39], [-8.49, 2.45, 21.09], [-6.36, 1.22, 24.2], [-8.49, -0.0, 25.91], [-8.49, 2.45, 27.94], [-6.36, 1.22, 29.6], [-8.49, -0.0, 31.31], [-8.49, 2.45, 33.03], [-6.36, 1.23, 34.69], [-8.51, 0.04, 36.68], [-8.39, 2.43, 38.51], [-8.48, 4.9, 6.88], [-10.6, 3.68, 8.59], [-10.61, -1.22, 10.61], [-8.49, 4.9, 12.27], [-10.61, 3.67, 13.98], [-10.61, -1.22, 15.7], [-8.49, 4.9, 17.36], [-10.61, 3.67, 19.39], [-10.61, -1.22, 21.09], [-8.49, 4.9, 24.2], [-10.61, 3.67, 25.91], [-10.61, -1.22, 27.94], [-8.49, 4.9, 29.6], [-10.61, 3.67, 31.31], [-10.61, -1.22, 33.03], [-8.48, 4.89, 34.72], [-10.62, 3.64, 36.77], [-10.7, -1.21, 38.26], [-2.12, 1.23, 6.88], [-4.24, 0.0, 8.59], [-4.24, 2.45, 10.61], [-2.12, 1.22, 12.27], [-4.24, -0.0, 13.98], [-4.24, 2.45, 15.7], [-2.12, 1.22, 17.36], [-4.24, -0.0, 19.39], [-4.24, 2.45, 21.09], [-2.12, 1.22, 24.2], [-4.24, -0.0, 25.91], [-4.24, 2.45, 27.94], [-2.12, 1.22, 29.6], [-4.24, -0.0, 31.31], [-4.24, 2.45, 33.03], [-2.13, 1.21, 34.77], [-4.26, 0.01, 36.77], [-4.13, 2.45, 38.39], [-4.24, 4.9, 6.88], [-6.36, 3.68, 8.59], [-6.36, -1.22, 10.61], [-4.24, 4.9, 12.27], [-6.36, 3.67, 13.98], [-6.36, -1.22, 15.7], [-4.24, 4.9, 17.36], [-6.36, 3.67, 19.39], [-6.36, -1.22, 21.09], [-4.24, 4.9, 24.2], [-6.36, 3.67, 25.91], [-6.36, -1.22, 27.94], [-4.24, 4.9, 29.6], [-6.36, 3.67, 31.31], [-6.36, -1.22, 33.03], [-4.24, 4.89, 34.66], [-6.39, 3.66, 36.74], [-6.55, -1.23, 38.42], [-12.73, -2.45, 6.88], [-14.85, -3.67, 8.59], [-14.85, -1.22, 10.61], [-12.73, -2.45, 12.27], [0.0, 0.0, 13.98], [0.0, 2.45, 15.7], [-12.73, -2.45, 17.36], [0.0, 0.0, 19.39], [0.0, 2.45, 21.09], [-12.73, -2.45, 24.2], [0.0, 0.0, 25.91], [0.0, 2.45, 27.94], [-12.73, -2.45, 29.6], [0.0, 0.0, 31.31], [0.0, 2.45, 33.03], [-12.74, -2.47, 34.76], [-0.0, 7.34, 36.79], [-14.78, -1.2, 38.28], [-14.85, 1.23, 6.88], [-2.12, 3.68, 8.59], [-2.12, 6.13, 10.61], [0.0, 4.9, 12.27], [-2.12, 3.67, 13.98], [-2.12, 6.12, 15.7], [0.0, 4.9, 17.36], [-2.12, 3.67, 19.39], [-2.12, 6.12, 21.09], [0.0, 4.9, 24.2], [-2.12, 3.67, 25.91], [-2.12, 6.12, 27.94], [0.0, 4.9, 29.6], [-2.12, 3.67, 31.31], [-2.12, 6.12, 33.03], [-0.0, 4.91, 34.61], [-2.13, 3.71, 36.68], [-2.23, 6.13, 38.57], [-7.9, 2.52, 62.24], [-9.15, 0.68, 61.41], [-10.67, 2.52, 60.86], [-8.17, 0.68, 59.41], [-11.73, 2.52, 58.68], [-10.32, 0.68, 57.95], [-7.84, 2.52, 56.58], [-9.25, 0.69, 55.84], [-10.66, 2.53, 55.11], [-8.19, 0.69, 53.73], [-11.72, 2.52, 53.0], [-10.31, 0.68, 52.26], [-7.84, 2.52, 50.89], [-9.25, 0.69, 50.15], [-10.66, 2.53, 49.41], [-8.19, 0.69, 48.04], [-11.72, 2.52, 47.3], [-10.31, 0.68, 46.57], [-7.84, 2.52, 45.2], [-9.25, 0.68, 44.46], [-10.66, 2.52, 43.73], [-8.18, 0.68, 42.3], [-11.65, 2.52, 41.68], [-10.35, 0.69, 40.94], [-2.95, 2.52, 62.24], [-4.2, 0.68, 61.41], [-5.72, 2.52, 60.86], [-3.22, 0.68, 59.41], [-6.78, 2.52, 58.68], [-5.37, 0.68, 57.95], [-2.89, 2.52, 56.58], [-4.3, 0.69, 55.84], [-5.71, 2.53, 55.11], [-3.24, 0.69, 53.73], [-6.77, 2.52, 53.0], [-5.36, 0.68, 52.26], [-2.89, 2.52, 50.89], [-4.3, 0.69, 50.15], [-5.71, 2.53, 49.41], [-3.24, 0.69, 48.04], [-6.77, 2.52, 47.3], [-5.36, 0.68, 46.57], [-2.9, 2.52, 45.2], [-4.3, 0.68, 44.46], [-5.7, 2.52, 43.75], [-3.24, 0.69, 42.29], [-6.7, 2.52, 41.73], [-5.41, 0.71, 40.95], [-12.85, -1.15, 62.24], [-14.1, -2.99, 61.41], [-0.77, 2.52, 60.86], [-13.12, -2.99, 59.41], [-1.83, 2.52, 58.68], [-0.42, 0.68, 57.95], [-12.79, -1.16, 56.58], [-14.2, -2.99, 55.84], [-0.76, 2.53, 55.11], [-13.14, -2.98, 53.73], [-1.82, 2.52, 53.0], [-0.41, 0.68, 52.26], [-12.79, -1.16, 50.89], [-14.2, -2.99, 50.15], [-0.76, 2.53, 49.41], [-13.14, -2.98, 48.04], [-1.82, 2.52, 47.3], [-0.41, 0.68, 46.57], [-12.79, -1.16, 45.2], [-14.2, -3.0, 44.46], [-0.75, 2.52, 43.76], [-13.13, -2.99, 42.3], [-1.73, 2.52, 41.76], [-0.46, 0.7, 40.96], [-7.9, -1.15, 62.24], [-9.15, 4.36, 61.41], [-10.67, -1.16, 60.86], [-8.17, 4.36, 59.41], [-11.73, -1.16, 58.68], [-10.32, 4.36, 57.95], [-7.84, -1.16, 56.58], [-9.25, 4.36, 55.84], [-10.66, -1.15, 55.11], [-8.19, 4.37, 53.73], [-11.72, -1.15, 53.0], [-10.31, 4.35, 52.26], [-7.84, -1.16, 50.89], [-9.25, 4.36, 50.15], [-10.66, -1.15, 49.41], [-8.19, 4.37, 48.04], [-11.72, -1.15, 47.3], [-10.31, 4.35, 46.57], [-7.84, -1.16, 45.2], [-9.25, 4.35, 44.46], [-10.65, -1.16, 43.75], [-8.18, 4.35, 42.3], [-11.62, -1.16, 41.74], [-10.34, 4.35, 40.96], [-2.95, 6.2, 62.24], [-4.2, 4.36, 61.41], [-5.72, -1.16, 60.86], [-3.22, 4.36, 59.41], [-6.78, -1.16, 58.68], [-5.37, 4.36, 57.95], [-2.89, 6.19, 56.58], [-4.3, 4.36, 55.84], [-5.71, -1.15, 55.11], [-3.24, 4.37, 53.73], [-6.77, -1.15, 53.0], [-5.36, 4.35, 52.26], [-2.89, 6.19, 50.89], [-4.3, 4.36, 50.15], [-5.71, -1.15, 49.41], [-3.24, 4.37, 48.04], [-6.77, -1.15, 47.3], [-5.36, 4.35, 46.57], [-2.89, 6.19, 45.19], [-4.3, 4.36, 44.46], [-5.71, -1.16, 43.73], [-3.23, 4.35, 42.3], [-6.67, -1.16, 41.69], [-5.39, 4.33, 40.94], [-12.85, 2.52, 62.24], [-14.1, 0.68, 61.41], [-0.77, 6.19, 60.86], [-13.12, 0.68, 59.41], [-1.83, 6.19, 58.68], [-0.42, 4.36, 57.95], [-12.79, 2.52, 56.58], [-14.2, 0.69, 55.84], [-0.76, 6.2, 55.11], [-13.14, 0.69, 53.73], [-1.82, 6.2, 53.0], [-0.41, 4.35, 52.26], [-12.79, 2.52, 50.89], [-14.2, 0.69, 50.15], [-0.76, 6.2, 49.41], [-13.14, 0.69, 48.04], [-1.82, 6.2, 47.3], [-0.41, 4.35, 46.57], [-12.79, 2.52, 45.19], [-14.2, 0.68, 44.46], [-0.76, 6.19, 43.72], [-13.13, 0.68, 42.3], [-1.74, 6.19, 41.66], [-0.45, 4.34, 40.94]], "relaxed_positions_A": [[-10.6, 1.23, 6.88], [-12.72, 0.0, 8.59], [-12.73, 2.45, 10.61], [-10.61, 1.22, 12.27], [-12.73, 0.0, 13.98], [-12.73, 2.45, 15.7], [-10.61, 1.22, 17.36], [-12.73, 0.0, 19.39], [-12.73, 2.45, 21.09], [-10.61, 1.22, 24.2], [-12.73, 0.0, 25.91], [-12.73, 2.45, 27.94], [-10.61, 1.22, 29.6], [-12.73, 0.0, 31.31], [-12.73, 2.45, 33.03], [-10.59, 1.26, 34.6], [-12.75, 0.02, 36.53], [-12.63, 2.46, 38.75], [-6.36, 1.23, 6.88], [-8.48, 0.0, 8.59], [-8.48, 2.45, 10.61], [-6.36, 1.22, 12.27], [-8.49, 0.0, 13.98], [-8.49, 2.45, 15.7], [-6.36, 1.22, 17.36], [-8.49, 0.0, 19.39], [-8.49, 2.45, 21.09], [-6.36, 1.22, 24.2], [-8.49, 0.0, 25.91], [-8.49, 2.45, 27.94], [-6.36, 1.22, 29.6], [-8.49, 0.0, 31.31], [-8.49, 2.45, 33.03], [-6.36, 1.24, 34.75], [-8.5, 0.06, 36.71], [-8.33, 2.46, 38.56], [-8.48, 4.9, 6.88], [-10.6, 3.68, 8.59], [-10.61, -1.22, 10.61], [-8.49, 4.9, 12.27], [-10.61, 3.67, 13.98], [-10.61, -1.22, 15.7], [-8.49, 4.9, 17.36], [-10.61, 3.67, 19.39], [-10.61, -1.22, 21.09], [-8.49, 4.9, 24.2], [-10.61, 3.67, 25.91], [-10.61, -1.22, 27.94], [-8.49, 4.9, 29.6], [-10.61, 3.67, 31.31], [-10.61, -1.22, 33.03], [-8.49, 4.91, 34.74], [-10.67, 3.64, 36.88], [-10.79, -1.18, 38.3], [-2.12, 1.23, 6.88], [-4.24, 0.0, 8.59], [-4.24, 2.45, 10.61], [-2.12, 1.22, 12.27], [-4.24, 0.0, 13.98], [-4.24, 2.45, 15.7], [-2.12, 1.22, 17.36], [-4.24, 0.0, 19.39], [-4.24, 2.45, 21.09], [-2.12, 1.22, 24.2], [-4.24, 0.0, 25.91], [-4.24, 2.45, 27.94], [-2.12, 1.22, 29.6], [-4.24, 0.0, 31.31], [-4.24, 2.45, 33.03], [-2.12, 1.2, 34.85], [-4.24, 0.05, 36.84], [-4.08, 2.5, 38.39], [-4.24, 4.9, 6.88], [-6.36, 3.68, 8.59], [-6.36, -1.22, 10.61], [-4.24, 4.9, 12.27], [-6.36, 3.67, 13.98], [-6.36, -1.22, 15.7], [-4.24, 4.9, 17.36], [-6.36, 3.67, 19.39], [-6.36, -1.22, 21.09], [-4.24, 4.9, 24.2], [-6.36, 3.67, 25.91], [-6.36, -1.22, 27.94], [-4.24, 4.9, 29.6], [-6.36, 3.67, 31.31], [-6.36, -1.22, 33.03], [-4.23, 4.91, 34.65], [-6.42, 3.71, 36.76], [-6.63, -1.2, 38.54], [-12.73, -2.45, 6.88], [-14.85, -3.67, 8.59], [-14.85, -1.22, 10.61], [-12.73, -2.45, 12.27], [0.0, 0.0, 13.98], [0.0, 2.45, 15.7], [-12.73, -2.45, 17.36], [0.0, 0.0, 19.39], [0.0, 2.45, 21.09], [-12.73, -2.45, 24.2], [0.0, 0.0, 25.91], [0.0, 2.45, 27.94], [-12.73, -2.45, 29.6], [0.0, 0.0, 31.31], [0.0, 2.45, 33.03], [-12.74, -2.45, 34.79], [-0.0, 7.31, 36.95], [-14.76, -1.17, 38.25], [-14.85, 1.23, 6.88], [-2.12, 3.68, 8.59], [-2.12, 6.13, 10.61], [0.0, 4.9, 12.27], [-2.12, 3.67, 13.98], [-2.12, 6.12, 15.7], [0.0, 4.9, 17.36], [-2.12, 3.67, 19.39], [-2.12, 6.12, 21.09], [0.0, 4.9, 24.2], [-2.12, 3.67, 25.91], [-2.12, 6.12, 27.94], [0.0, 4.9, 29.6], [-2.12, 3.67, 31.31], [-2.12, 6.12, 33.03], [-0.0, 4.93, 34.56], [-2.13, 3.72, 36.63], [-2.24, 6.15, 38.67], [-7.9, 2.59, 62.13], [-9.15, 0.75, 61.31], [-10.67, 2.59, 60.75], [-8.18, 0.75, 59.3], [-11.74, 2.59, 58.58], [-10.32, 0.75, 57.84], [-7.84, 2.59, 56.47], [-9.26, 0.76, 55.74], [-10.67, 2.6, 55.0], [-8.2, 0.76, 53.63], [-11.73, 2.59, 52.89], [-10.32, 0.75, 52.16], [-7.84, 2.59, 50.78], [-9.26, 0.76, 50.05], [-10.67, 2.6, 49.31], [-8.2, 0.76, 47.93], [-11.73, 2.59, 47.2], [-10.32, 0.75, 46.47], [-7.85, 2.59, 45.1], [-9.26, 0.75, 44.35], [-10.67, 2.59, 43.61], [-8.18, 0.74, 42.19], [-11.67, 2.59, 41.53], [-10.32, 0.77, 40.82], [-2.95, 2.59, 62.13], [-4.2, 0.75, 61.31], [-5.72, 2.59, 60.75], [-3.23, 0.75, 59.3], [-6.79, 2.59, 58.58], [-5.37, 0.75, 57.84], [-2.89, 2.59, 56.47], [-4.3, 0.76, 55.74], [-5.72, 2.6, 55.0], [-3.25, 0.76, 53.63], [-6.78, 2.59, 52.89], [-5.37, 0.75, 52.16], [-2.89, 2.59, 50.78], [-4.3, 0.76, 50.05], [-5.72, 2.6, 49.31], [-3.25, 0.76, 47.93], [-6.78, 2.59, 47.2], [-5.37, 0.75, 46.47], [-2.9, 2.59, 45.1], [-4.31, 0.75, 44.35], [-5.71, 2.59, 43.64], [-3.24, 0.76, 42.2], [-6.72, 2.58, 41.6], [-5.41, 0.77, 40.83], [-12.86, -1.08, 62.13], [-14.1, -2.92, 61.31], [-0.77, 2.59, 60.75], [-13.13, -2.92, 59.3], [-1.83, 2.59, 58.58], [-0.42, 0.75, 57.84], [-12.79, -1.09, 56.47], [-14.21, -2.92, 55.74], [-0.77, 2.6, 55.0], [-13.15, -2.91, 53.63], [-1.83, 2.59, 52.89], [-0.42, 0.75, 52.16], [-12.79, -1.09, 50.78], [-14.21, -2.92, 50.05], [-0.77, 2.6, 49.31], [-13.15, -2.91, 47.93], [-1.83, 2.59, 47.2], [-0.42, 0.75, 46.47], [-12.8, -1.08, 45.09], [-14.2, -2.93, 44.35], [-0.75, 2.59, 43.65], [-13.12, -2.91, 42.19], [-1.75, 2.59, 41.64], [-0.47, 0.76, 40.87], [-7.9, -1.08, 62.13], [-9.15, 4.43, 61.31], [-10.67, -1.08, 60.75], [-8.18, 4.43, 59.3], [-11.74, -1.09, 58.58], [-10.32, 4.43, 57.84], [-7.84, -1.09, 56.47], [-9.26, 4.43, 55.74], [-10.67, -1.07, 55.0], [-8.2, 4.44, 53.63], [-11.73, -1.08, 52.89], [-10.32, 4.42, 52.16], [-7.84, -1.09, 50.78], [-9.26, 4.43, 50.05], [-10.67, -1.07, 49.31], [-8.2, 4.44, 47.93], [-11.73, -1.08, 47.2], [-10.32, 4.42, 46.47], [-7.85, -1.09, 45.09], [-9.26, 4.43, 44.36], [-10.65, -1.09, 43.64], [-8.17, 4.42, 42.21], [-11.62, -1.09, 41.6], [-10.29, 4.4, 40.84], [-2.95, 6.27, 62.13], [-4.2, 4.43, 61.31], [-5.72, -1.08, 60.75], [-3.23, 4.43, 59.3], [-6.79, -1.09, 58.58], [-5.37, 4.43, 57.84], [-2.89, 6.26, 56.47], [-4.3, 4.43, 55.74], [-5.72, -1.07, 55.0], [-3.25, 4.44, 53.63], [-6.78, -1.08, 52.89], [-5.37, 4.42, 52.16], [-2.89, 6.26, 50.78], [-4.3, 4.43, 50.05], [-5.72, -1.07, 49.31], [-3.25, 4.44, 47.93], [-6.78, -1.08, 47.2], [-5.37, 4.42, 46.47], [-2.9, 6.26, 45.09], [-4.31, 4.43, 44.35], [-5.71, -1.09, 43.62], [-3.23, 4.42, 42.21], [-6.68, -1.1, 41.55], [-5.37, 4.39, 40.84], [-12.86, 2.59, 62.13], [-14.1, 0.75, 61.31], [-0.77, 6.27, 60.75], [-13.13, 0.75, 59.3], [-1.83, 6.26, 58.58], [-0.42, 4.43, 57.84], [-12.79, 2.59, 56.47], [-14.21, 0.76, 55.74], [-0.77, 6.27, 55.0], [-13.15, 0.76, 53.63], [-1.83, 6.27, 52.89], [-0.42, 4.42, 52.16], [-12.79, 2.59, 50.78], [-14.21, 0.76, 50.05], [-0.77, 6.27, 49.31], [-13.15, 0.76, 47.93], [-1.83, 6.27, 47.2], [-0.42, 4.42, 46.47], [-12.8, 2.59, 45.09], [-14.21, 0.75, 44.35], [-0.76, 6.26, 43.62], [-13.12, 0.74, 42.19], [-1.75, 6.26, 41.54], [-0.44, 4.42, 40.84]], "largest_force_eV_per_A": 0.044}, "notes_on_the_results": {"warnings": ["Spin–orbit coupling may close or invert Ge₂Sb₂Te₅'s gap, so its edges may be out by a few tenths of an eV.", "The comparison with measurements had no search of the whole zone, and took every spin–orbit shift from r²SCAN, so it doesn't test how the edges of Ge₂Sb₂Te₅ and FeSe₂ are found here."]}, "run_times": ["structure search with the learned potential PET-MAD and D3 (270 atoms): 274 s on 16 vCPUs (Intel Xeon).", "r²SCAN+rVV10 potentials and edges of a bulk crystal in our DFT code, 2 runs (6 to 9 atoms): 6 to 9 s each on 16 vCPUs (AMD EPYC).", "HSE06 band edges of a bulk crystal in our DFT code, 2 runs (6 to 9 atoms): 12 to 17 s each on 16 vCPUs (AMD EPYC).", "r²SCAN+rVV10 relaxation of a slab in our DFT code, 2 runs (270 atoms): 675 to 3,656 s each on 60 vCPUs (AMD EPYC, Intel Xeon).", "r²SCAN+rVV10 single point of a slab in our DFT code (270 atoms): 530 s on 60 vCPUs (AMD EPYC).", "r²SCAN+rVV10 relaxation of a slab in our DFT code, 2 runs (126 to 144 atoms): 113 to 386 s each on 16 vCPUs (AMD EPYC, Intel Xeon).", "r²SCAN+rVV10 single point of a slab in our DFT code, 2 runs (126 to 144 atoms): 197 to 366 s each on 16 vCPUs (Intel Xeon).", "r²SCAN+rVV10 relaxation of a slab in our DFT code, with no result as it stopped with an error, 4 runs: 338 to 705 s each on 16 vCPUs (AMD EPYC, Intel Xeon).", "HSE06 band edges of Ge₂Sb₂Te₅, at listed points and over the zone, in our DFT code (9 atoms): 21 s on 16 vCPUs (Intel Xeon).", "HSE06 band edges of Ge₂Sb₂Te₅ over the zone, without and with spin–orbit coupling, each started from r²SCAN, in our DFT code (9 atoms): 351 s on 16 vCPUs (Intel Xeon).", "HSE06 band edges of FeSe₂, at listed points and over the zone, in our DFT code (6 atoms): 11 s on 16 vCPUs (AMD EPYC)."]}